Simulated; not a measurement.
{"material": "I4₁md TaP(101) on I4₁/amd HfSiO₄(100)", "family": "metals on semiconductors and insulators", "design": {"substrate": "HfSiO4", "film": "TaP", "fit": 1}, "method": "One abrupt interface between two stoichiometric slabs in vacuum, at 0 K, with the film strained to the substrate. Indices are on the axes of each space group's standard setting. Each crystal was relaxed beforehand in r²SCAN+rVV10 in VASP. The learned potential PET-MAD ranked its faces and endings, and with D3 chose the arrangement, and but for magnetic metals and some other magnets set the film's thinning and inner displacements and each slab's far face, which DFT holds as they are. r²SCAN+rVV10 in our DFT code (PAW, 480 eV, dipole correction) relaxed up to 6 Å on each side of the interface, and the same atoms of each slab alone, for up to three pairs of endings. The values are those of the pair with the highest work of separation less the cost of its two cuts, which is the potential's less what the bare slabs gain in DFT. Band edges are those of the unstrained bulk crystals in HSE06, plus any spin–orbit shift from r²SCAN in VASP, lined up by the atoms' potentials in each slab's middle, and followed to the interface along any field there.", "check_against_measurements": {"summary": "The barriers were compared with published measurements on 249 pairs, whatever face was measured and with a pair's two barriers related by its measured gap, and were 0.45 eV off for electrons and 0.53 for holes (root mean square), with the largest misses on wide gaps. Their differences between two substrates under one metal beat predicting none, though for electrons only narrowly without the gaps of over 5 eV, but those between two metals on one substrate didn't: they were 0.44 eV off against 0.38, though 70% of those measured at 0.2 eV or more had the right sign. The works were compared with those of 62 pairs, mostly from liquid drops on ceramics or glass and then raised by 28% (the median by which the solid metals' calculated surface energies exceed their liquids' measured surface tensions), and were 0.76 J/m² too high on average, most of all on nitrides, SiC and diamond, and their differences were worse than predicting none (1.04 against 0.54 J/m²). The dipole is unchecked. Where two metals' barriers were calculated to differ by 0.65 eV or more, the measured difference was typically a third of that, so a ranking of metals is the calculation's, and may not hold in real contacts. The 25 electron barriers that were calculated at 0.6 eV or less, with 1.5 eV or more for holes, were 0.5 eV too low on average. About a fifth of the library was added after this comparison: most of its magnets, ordered alloys and semimetals, every crystal of over 24 atoms, and those with Pr, Nd or a noble gas. Eleven electron barriers with those metals, seven of them Cr's, were then 0.77 eV off, or 0.43 without Cr on BN, which was 2.2 eV too low. Three more were stopped unfinished.", "properties": {"electron barrier": {"bar": "missed, with an error in a change of substrate of 0.63 eV, against a bar of 0.40 and 1.31 for predicting no change", "least_change_taken_as_resolved": "0.65 eV"}, "hole barrier": {"bar": "missed, with an error in a change of substrate of 0.80 eV, against a bar of 0.40 and 1.71 for predicting no change", "least_change_taken_as_resolved": "0.8 eV"}}, "failed": {"a barrier's change between two metals on one substrate": "an error of 0.44 eV, against a bar of 0.40 and 0.38 for predicting no change", "work of separation": "an error in a change of 1.04 J/m², against a bar of 0.45 and 0.54 for predicting no change"}}, "known_limit": "Against measurements of liquid metals on crystals with a gap, this method's works of separation did worse than predicting no change. They are those of ideal, clean faces, and can be many times the measured ones, above all on diamond, SiC and nitrides.", "warnings": ["Nothing tests how far the two crystals would react in time, or whether this interface could be grown. Other faces, endings or oxygen contents can give very different values."], "caution": "Some of these results are doubtful; see the notes after them.", "substrate": {"formula": "HfSiO4", "space_group": "I4_1/amd", "lattice_lengths_A": [6.557, 6.557, 5.963], "face": "(100)", "cells_in_the_ending": 1, "outer_planes_before_relaxing": "O₂, Hf₂Si₂O₄ at 1.2 Å, O₂ at 2.4 Å", "on_the_relaxed_bare_face": "each element's outermost atom lies at a depth of 0.0 Å for O, 1.1 Å for Si and 1.2 Å for Hf", "hse06_gap_eV": 7.29, "r2scan_rvv10_gap_without_spin_orbit_coupling_eV": 6.06, "spin_orbit_coupling_included": true, "bare_ionisation_energy_eV": 9.16, "bare_electron_affinity_eV": 1.87}, "film": {"formula": "TaP", "space_group": "I4_1md", "lattice_lengths_A": [3.318, 3.318, 11.35], "face": "(101)", "cells_in_the_ending": 1, "outer_planes_before_relaxing": "P, Ta at 0.5 Å, Ta at 1.3 Å, P at 2.4 Å", "on_the_relaxed_bare_face": "each element's outermost atom lies at a depth of 0.0 Å for P and 0.6 Å for Ta", "note": "The lattice lengths are the unstrained crystal's, and the bare levels the strained film's.", "bare_work_function_eV": 4.72}, "fit": "4 cells of TaP(101) on 2 of HfSiO₄(100), with [010] along [010], in 78.2 Å² and 208 atoms; the film is strained by +0.9% and −1.2% in the plane and +0.4% along its normal", "values": {"electron_barrier_eV": 2.56, "hole_barrier_eV": 4.73, "work_of_separation_J_per_m2": 1.55, "shortest_distance_across_A": 2.1, "interface_dipole_eV": 0.29}, "standard_errors": {}, "definitions": {"electron_barrier_eV": "The substrate's conduction edge less the Fermi level.", "hole_barrier_eV": "The Fermi level less the substrate's valence edge.", "work_of_separation_J_per_m2": "The energy to part the interface into two relaxed slabs, with the film still strained.", "shortest_distance_across_A": "The shortest distance between an atom of the substrate and one of the film.", "interface_dipole_eV": "How far joining raises the film's levels against the substrate's, from where a common vacuum level puts them."}, "search": ["the learned potential PET-MAD, with D3's dispersion, relaxed 32 placings of 2 pairs of endings, and has a work of separation of 1.62 J/m² for this one", "HfSiO₄ ends, before relaxing and in one cell of its face, in O₂, Hf₂Si₂O₄ at 1.2 Å, O₂ at 2.4 Å", "TaP ends, before relaxing and in one cell of its face, in P, Ta at 0.5 Å, Ta at 1.3 Å, P at 2.4 Å"], "other_endings": ["in the same DFT with TaP ending in P, P at 0.8 Å, Ta at 1.3 Å, Ta at 2.1 Å, which ranks 0.91 J/m² behind: electron barrier 3.34 eV, hole barrier 3.95 eV, dipole +0.39 eV and work of separation 0.81 J/m², with a bare work function of 5.60 eV for TaP and P–O nearest across (its joined cell's furthest atom, of O, moved 0.42 Å)"], "bonding": "shortest distance across 2.10 Å (Ta–O, the film's atom first); contacts within 1.17 times their covalent radii and 0.7 Å of both atoms' shortest: Ta–O 5.1 per nm² at 2.10–2.18 Å, P–Hf 5.1 per nm² at 2.82–2.89 Å", "structure": {"cell_A": [[0.0, 6.557, 0.0], [-11.925, 0.0, 0.0], [0.0, 0.0, 46.08]], "symbols": "O O Hf Hf Si Si O O O O O O O O Hf Hf Si Si O O O O O O O O Hf Hf Si Si O O O O O O O O Hf Hf Si Si O O O O O O O O Hf Hf Si Si O O O O O O O O Hf Hf Si Si O O O O O O O O Hf Hf Si Si O O O O O O O O Hf Hf Si Si O O O O O O O O Hf Hf Si Si O O O O O O O O Hf Hf Si Si O O O O O O O O Hf Hf Si Si O O O O O O O O Hf Hf Si Si O O O O O O P Ta Ta P P Ta Ta P P Ta Ta P P Ta Ta P P Ta Ta P P Ta Ta P P Ta Ta P P Ta Ta P P Ta Ta P P Ta Ta P P Ta Ta P P Ta Ta P P Ta Ta P P Ta Ta P P Ta Ta P P Ta Ta P", "substrate_atoms": 144, "positions_from_the_learned_potential_A": [[-1.24, 3.28, 6.95], [-0.25, 0.0, 6.95], [-4.54, 6.56, 8.18], [-2.91, 3.28, 8.18], [-6.0, 3.28, 8.01], [-1.46, 6.55, 8.01], [-4.85, 2.09, 8.0], [-2.6, 1.18, 8.0], [-4.85, 4.46, 8.0], [-2.6, 5.37, 8.0], [-0.48, 6.56, 9.36], [-1.02, 3.28, 9.36], [-4.08, 6.56, 10.2], [-3.38, 3.28, 10.2], [-1.47, 3.28, 11.41], [-5.98, 6.56, 11.41], [-2.99, 6.56, 11.42], [-4.46, 3.28, 11.42], [-1.92, 5.34, 11.42], [-5.53, 4.49, 11.42], [-1.92, 1.21, 11.42], [-5.54, 2.06, 11.42], [-3.4, 3.28, 12.63], [-4.06, 6.56, 12.63], [-1.08, 3.28, 13.48], [-0.41, 6.56, 13.48], [-4.47, 6.56, 14.7], [-2.98, 3.28, 14.7], [-5.96, 3.28, 14.7], [-1.49, 6.56, 14.7], [-4.89, 2.07, 14.7], [-2.57, 1.21, 14.7], [-4.89, 4.49, 14.7], [-2.57, 5.34, 14.7], [-0.41, 0.0, 15.91], [-1.08, 3.28, 15.91], [-4.06, 6.56, 16.76], [-3.4, 3.28, 16.76], [-1.49, 3.28, 17.98], [-5.96, 6.56, 17.98], [-2.98, 6.56, 17.98], [-4.47, 3.28, 17.98], [-1.9, 5.34, 17.98], [-5.55, 4.49, 17.98], [-1.9, 1.21, 17.98], [-5.55, 2.07, 17.98], [-3.4, 3.28, 19.19], [-4.06, 6.56, 19.19], [-1.08, 3.28, 20.04], [-0.41, 6.56, 20.04], [-4.47, 6.55, 21.23], [-2.98, 3.29, 21.22], [-5.96, 3.27, 21.24], [-1.49, 0.01, 21.24], [-4.88, 2.06, 21.28], [-2.56, 1.22, 21.28], [-4.9, 4.48, 21.27], [-2.57, 5.35, 21.25], [-0.43, 0.02, 22.47], [-1.09, 3.32, 22.46], [-4.05, 6.5, 23.34], [-3.36, 3.35, 23.35], [-1.48, 3.37, 24.48], [-5.96, 6.54, 24.5], [-2.99, 0.11, 24.56], [-4.49, 3.31, 24.5], [-1.89, 5.46, 24.63], [-5.61, 4.47, 24.44], [-1.95, 1.33, 24.5], [-5.53, 2.06, 24.35], [-3.55, 3.51, 25.82], [-4.08, 0.27, 25.75], [-7.2, 3.28, 6.95], [-6.21, 0.0, 6.95], [-10.51, 6.56, 8.18], [-8.87, 3.28, 8.18], [-0.04, 3.28, 8.01], [-7.42, 6.55, 8.01], [-10.82, 2.09, 8.0], [-8.56, 1.18, 8.0], [-10.82, 4.46, 8.0], [-8.56, 5.37, 8.0], [-6.44, 6.56, 9.36], [-6.98, 3.28, 9.36], [-10.04, 6.56, 10.2], [-9.34, 3.28, 10.2], [-7.43, 3.28, 11.41], [-0.02, 6.56, 11.41], [-8.95, 6.56, 11.42], [-10.43, 3.28, 11.42], [-7.88, 5.34, 11.42], [-11.5, 4.49, 11.42], [-7.88, 1.21, 11.42], [-11.5, 2.06, 11.42], [-9.36, 3.28, 12.63], [-10.02, 6.56, 12.63], [-7.04, 3.28, 13.48], [-6.38, 6.56, 13.48], [-10.43, 6.56, 14.7], [-8.94, 3.28, 14.7], [-11.92, 3.28, 14.7], [-7.45, 6.56, 14.7], [-10.85, 2.07, 14.7], [-8.53, 1.21, 14.7], [-10.85, 4.49, 14.7], [-8.53, 5.34, 14.7], [-6.38, 0.0, 15.91], [-7.04, 3.28, 15.91], [-10.02, 6.56, 16.76], [-9.36, 3.28, 16.76], [-7.45, 3.28, 17.98], [-11.92, 6.56, 17.98], [-8.94, 6.56, 17.98], [-10.43, 3.28, 17.98], [-7.87, 5.34, 17.98], [-11.51, 4.49, 17.98], [-7.87, 1.21, 17.98], [-11.51, 2.07, 17.98], [-9.36, 3.28, 19.19], [-10.02, 6.56, 19.19], [-7.04, 3.28, 20.04], [-6.38, 6.56, 20.04], [-10.43, 0.01, 21.23], [-8.95, 3.27, 21.22], [-0.0, 3.29, 21.24], [-7.45, 6.55, 21.24], [-10.86, 2.07, 21.27], [-8.53, 1.2, 21.25], [-10.85, 4.5, 21.28], [-8.53, 5.34, 21.28], [-6.39, 6.54, 22.48], [-7.05, 3.24, 22.46], [-10.01, 0.06, 23.34], [-9.32, 3.21, 23.35], [-7.44, 3.19, 24.48], [-11.92, 0.03, 24.5], [-8.95, 6.45, 24.56], [-10.45, 3.26, 24.5], [-7.91, 5.23, 24.51], [-11.49, 4.5, 24.35], [-7.85, 1.1, 24.63], [-11.57, 2.09, 24.44], [-9.51, 3.06, 25.82], [-10.04, 6.29, 25.75], [-0.8, 0.83, 39.13], [-4.72, 2.46, 37.9], [-1.33, 2.47, 37.27], [-3.21, 0.83, 36.79], [-0.0, 0.83, 35.86], [-3.65, 2.46, 34.86], [-0.44, 2.47, 34.04], [-2.27, 0.83, 33.53], [-10.98, 0.83, 32.73], [-2.71, 2.46, 31.66], [-11.4, 2.47, 30.86], [-1.31, 0.83, 30.37], [-4.05, 2.44, 29.52], [-1.73, 2.46, 28.56], [-4.56, 0.76, 27.74], [-0.43, 0.85, 27.17], [-6.76, 2.47, 39.13], [-10.68, 4.1, 37.9], [-7.29, 4.11, 37.27], [-9.17, 2.46, 36.79], [-5.97, 2.47, 35.86], [-9.61, 4.1, 34.86], [-6.41, 4.11, 34.04], [-8.23, 2.47, 33.53], [-5.01, 2.46, 32.73], [-8.67, 4.1, 31.66], [-5.44, 4.1, 30.86], [-7.27, 2.47, 30.38], [-10.01, 4.13, 29.52], [-7.69, 4.11, 28.56], [-10.41, 2.54, 27.69], [-6.41, 2.52, 27.13], [-0.8, 4.11, 39.13], [-4.72, 5.74, 37.9], [-1.33, 5.75, 37.27], [-3.21, 4.1, 36.79], [-0.0, 4.11, 35.86], [-3.65, 5.74, 34.86], [-0.44, 5.74, 34.04], [-2.27, 4.11, 33.53], [-10.98, 4.1, 32.73], [-2.71, 5.74, 31.66], [-11.4, 5.76, 30.85], [-1.3, 4.1, 30.38], [-4.04, 5.7, 29.51], [-1.7, 5.73, 28.56], [-4.45, 4.03, 27.69], [-0.45, 4.06, 27.13], [-6.76, 5.75, 39.13], [-10.68, 0.82, 37.9], [-7.29, 0.83, 37.27], [-9.17, 5.74, 36.79], [-5.97, 5.74, 35.86], [-9.61, 0.83, 34.86], [-6.41, 0.83, 34.04], [-8.23, 5.74, 33.53], [-5.01, 5.74, 32.73], [-8.67, 0.82, 31.66], [-5.44, 0.82, 30.85], [-7.27, 5.74, 30.37], [-10.0, 0.87, 29.51], [-7.66, 0.84, 28.56], [-10.52, 5.81, 27.74], [-6.39, 5.72, 27.17]], "relaxed_positions_A": [[-1.24, 3.28, 6.95], [-0.25, 0.0, 6.95], [-4.54, 6.56, 8.18], [-2.91, 3.28, 8.18], [-6.0, 3.28, 8.01], [-1.46, 6.55, 8.01], [-4.85, 2.09, 8.0], [-2.6, 1.18, 8.0], [-4.85, 4.46, 8.0], [-2.6, 5.37, 8.0], [-0.48, 6.56, 9.36], [-1.02, 3.28, 9.36], [-4.08, 6.56, 10.2], [-3.38, 3.28, 10.2], [-1.47, 3.28, 11.41], [-5.98, 6.56, 11.41], [-2.99, 6.56, 11.42], [-4.46, 3.28, 11.42], [-1.92, 5.34, 11.42], [-5.53, 4.49, 11.42], [-1.92, 1.21, 11.42], [-5.54, 2.06, 11.42], [-3.4, 3.28, 12.63], [-4.06, 6.56, 12.63], [-1.08, 3.28, 13.48], [-0.41, 6.56, 13.48], [-4.47, 6.56, 14.7], [-2.98, 3.28, 14.7], [-5.96, 3.28, 14.7], [-1.49, 6.56, 14.7], [-4.89, 2.07, 14.7], [-2.57, 1.21, 14.7], [-4.89, 4.49, 14.7], [-2.57, 5.34, 14.7], [-0.41, 0.0, 15.91], [-1.08, 3.28, 15.91], [-4.06, 6.56, 16.76], [-3.4, 3.28, 16.76], [-1.49, 3.28, 17.98], [-5.96, 6.56, 17.98], [-2.98, 6.56, 17.98], [-4.47, 3.28, 17.98], [-1.9, 5.34, 17.98], [-5.55, 4.49, 17.98], [-1.9, 1.21, 17.98], [-5.55, 2.07, 17.98], [-3.4, 3.28, 19.19], [-4.06, 6.56, 19.19], [-1.08, 3.28, 20.04], [-0.41, 6.56, 20.04], [-4.47, 6.55, 21.26], [-2.99, 3.28, 21.26], [-5.97, 3.27, 21.26], [-1.49, 0.01, 21.25], [-4.89, 2.06, 21.27], [-2.57, 1.22, 21.26], [-4.9, 4.48, 21.27], [-2.57, 5.35, 21.23], [-0.43, 0.02, 22.47], [-1.1, 3.31, 22.46], [-4.04, 6.5, 23.31], [-3.36, 3.35, 23.36], [-1.48, 3.37, 24.54], [-5.96, 6.53, 24.52], [-2.99, 0.1, 24.53], [-4.49, 3.29, 24.52], [-1.9, 5.45, 24.61], [-5.59, 4.47, 24.46], [-1.94, 1.33, 24.48], [-5.54, 2.06, 24.33], [-3.54, 3.45, 25.84], [-4.11, 0.27, 25.69], [-7.2, 3.28, 6.95], [-6.21, 0.0, 6.95], [-10.51, 6.56, 8.18], [-8.87, 3.28, 8.18], [-0.04, 3.28, 8.01], [-7.42, 6.55, 8.01], [-10.82, 2.09, 8.0], [-8.56, 1.18, 8.0], [-10.82, 4.46, 8.0], [-8.56, 5.37, 8.0], [-6.44, 6.56, 9.36], [-6.98, 3.28, 9.36], [-10.04, 6.56, 10.2], [-9.34, 3.28, 10.2], [-7.43, 3.28, 11.41], [-0.02, 6.56, 11.41], [-8.95, 6.56, 11.42], [-10.43, 3.28, 11.42], [-7.88, 5.34, 11.42], [-11.5, 4.49, 11.42], [-7.88, 1.21, 11.42], [-11.5, 2.06, 11.42], [-9.36, 3.28, 12.63], [-10.02, 6.56, 12.63], [-7.04, 3.28, 13.48], [-6.38, 6.56, 13.48], [-10.43, 6.56, 14.7], [-8.94, 3.28, 14.7], [-11.92, 3.28, 14.7], [-7.45, 6.56, 14.7], [-10.85, 2.07, 14.7], [-8.53, 1.21, 14.7], [-10.85, 4.49, 14.7], [-8.53, 5.34, 14.7], [-6.38, 0.0, 15.91], [-7.04, 3.28, 15.91], [-10.02, 6.56, 16.76], [-9.36, 3.28, 16.76], [-7.45, 3.28, 17.98], [-11.92, 6.56, 17.98], [-8.94, 6.56, 17.98], [-10.43, 3.28, 17.98], [-7.87, 5.34, 17.98], [-11.51, 4.49, 17.98], [-7.87, 1.21, 17.98], [-11.51, 2.07, 17.98], [-9.36, 3.28, 19.19], [-10.02, 6.56, 19.19], [-7.04, 3.28, 20.04], [-6.38, 6.56, 20.04], [-10.44, 0.01, 21.26], [-8.95, 3.27, 21.26], [-0.01, 3.29, 21.26], [-7.46, 6.55, 21.25], [-10.86, 2.08, 21.27], [-8.53, 1.21, 21.23], [-10.85, 4.5, 21.27], [-8.53, 5.34, 21.26], [-6.39, 6.54, 22.47], [-7.07, 3.24, 22.46], [-10.01, 0.06, 23.31], [-9.32, 3.21, 23.36], [-7.44, 3.19, 24.54], [-11.93, 0.03, 24.52], [-8.95, 6.45, 24.53], [-10.45, 3.27, 24.52], [-7.91, 5.23, 24.48], [-11.5, 4.5, 24.33], [-7.86, 1.11, 24.61], [-11.56, 2.09, 24.46], [-9.5, 3.11, 25.84], [-10.07, 6.28, 25.69], [-0.77, 0.82, 39.15], [-4.69, 2.46, 37.91], [-1.3, 2.46, 37.28], [-3.18, 0.82, 36.81], [0.02, 0.82, 35.88], [-3.62, 2.46, 34.88], [-0.41, 2.46, 34.05], [-2.24, 0.82, 33.55], [-10.95, 0.82, 32.75], [-2.7, 2.46, 31.66], [-11.39, 2.48, 30.87], [-1.29, 0.82, 30.37], [-4.04, 2.43, 29.47], [-1.7, 2.49, 28.54], [-4.5, 0.66, 27.72], [-0.44, 0.85, 27.18], [-6.74, 2.46, 39.15], [-10.65, 4.1, 37.91], [-7.26, 4.1, 37.28], [-9.14, 2.46, 36.81], [-5.94, 2.46, 35.88], [-9.58, 4.1, 34.88], [-6.38, 4.1, 34.05], [-8.2, 2.46, 33.55], [-4.99, 2.46, 32.75], [-8.66, 4.1, 31.66], [-5.42, 4.09, 30.87], [-7.26, 2.46, 30.38], [-10.01, 4.13, 29.47], [-7.66, 4.08, 28.54], [-10.42, 2.45, 27.71], [-6.38, 2.49, 27.13], [-0.77, 4.1, 39.15], [-4.69, 5.74, 37.91], [-1.3, 5.74, 37.28], [-3.18, 4.1, 36.81], [0.02, 4.1, 35.88], [-3.62, 5.74, 34.88], [-0.41, 5.74, 34.05], [-2.24, 4.1, 33.55], [-10.95, 4.1, 32.75], [-2.69, 5.74, 31.68], [-11.38, 5.74, 30.88], [-1.29, 4.11, 30.38], [-4.03, 5.71, 29.55], [-1.74, 5.73, 28.53], [-4.46, 4.11, 27.71], [-0.41, 4.07, 27.13], [-6.74, 5.74, 39.15], [-10.65, 0.82, 37.91], [-7.26, 0.82, 37.28], [-9.14, 5.74, 36.81], [-5.94, 5.74, 35.88], [-9.58, 0.82, 34.88], [-6.38, 0.82, 34.05], [-8.2, 5.74, 33.55], [-4.99, 5.74, 32.75], [-8.65, 0.82, 31.68], [-5.41, 0.82, 30.88], [-7.26, 5.74, 30.37], [-9.99, 0.85, 29.56], [-7.7, 0.84, 28.53], [-10.46, 5.9, 27.72], [-6.4, 5.72, 27.18]], "largest_force_eV_per_A": 0.064}, "notes_on_the_results": {"warnings": ["TaP has few states at its Fermi level, which its faces, strain or doping can therefore move, and it's calculated without spin–orbit coupling."]}, "run_times": ["structure search with the learned potential PET-MAD and D3 (208 atoms): 516 s on 16 vCPUs (AMD EPYC).", "r²SCAN+rVV10 potentials and edges of a bulk crystal in our DFT code (12 atoms): 7 s on 16 vCPUs (AMD EPYC).", "HSE06 band edges of a bulk crystal in our DFT code (12 atoms): 29 s on 16 vCPUs (Intel Xeon).", "r²SCAN+rVV10 relaxation of a slab in our DFT code, 5 runs (64 to 208 atoms): 69 to 1,617 s each on 16 vCPUs (AMD EPYC).", "r²SCAN+rVV10 single point of a slab in our DFT code, 2 runs (208 atoms): 528 to 701 s each on 60 vCPUs (Intel Xeon).", "r²SCAN+rVV10 single point of a slab in our DFT code, 3 runs (64 to 144 atoms): 57 to 316 s each on 16 vCPUs (AMD EPYC)."]}